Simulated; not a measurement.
{"formula": "Mg2Pt8As", "space_group": "P4/mmm", "property": "Bader charges", "method": {"name": "r²SCAN, with Bader's analysis of the density", "program": "our DFT code", "known_error": "In our tests on over 100 crystals, our DFT code's and VASP's mean charges of an element differed by 0.01 e in the median, and by about 0.3 e at most, in perchlorates, where our DFT code's match a calculation with all the electrons."}, "notes": ["Sites are numbered by element in the order of the structure's list, and are given only where an element's atoms differ by 0.05 e or more.", "A Bader charge is not an oxidation state: in a salt it's usually smaller, and in an alloy it also counts how the atoms share the space.", "Our own script averages the atoms' charges, and gives any maximum of the density on a bond between two like atoms of a non-metal or metalloid to those atoms.", "Electrons between the atoms, as in an electride, count as an atom's unless the density has a maximum there.", "The values leave out spin–orbit coupling."], "values": {"mean_charges_e": {"Mg": 1.67, "Pt": -0.47, "As": 0.41}, "charges_of_unlike_sites_e": {"Pt1": -0.53, "Pt2": -0.55, "Pt3": -0.4}, "mean_basin_volumes_Å3": {"Mg": 4.9, "Pt": 18.6, "As": 12.9}}, "structure": {"cell": {"a": 3.935, "c": 11.099}, "sites": [["Mg", "2g", 0, 0, 0.3209], ["Pt", "2e", 0, 0.5, 0.5], ["Pt", "2h", 0.5, 0.5, 0.3247], ["Pt", "4i", 0, 0.5, 0.144], ["As", "1c", 0.5, 0.5, 0]], "relaxed_in": "r²SCAN", "starting_structure": "a guess, made by putting other elements into another crystal's structure, and relaxing or resizing it with learned potentials"}, "ground_state": {"method": "r²SCAN", "program": "our DFT code", "energy_above_hull_meV_per_atom": 8, "magnetic_order": "none"}, "run_times": {"this_property": ["Our DFT code, r²SCAN single point with Bader charges (11 atoms, 486 k-points): 29 s on 4 vCPUs (AMD EPYC)."]}}